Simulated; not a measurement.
{"film": "amorphous In–Ga–Zn oxide (In:Ga:Zn = 1:3:2)", "defect": "an added N₂ molecule", "series": "N₂ molecules in amorphous In–Ga–Zn oxide (In:Ga:Zn = 1:3:2), from site to site", "method": "Plane-wave PAW DFT in our DFT code, at the one k-point (¼, ¼, ¼) and at the film's own fixed lattice. r²SCAN found the structures, with the middle of a smooth cutoff at 330 eV in the searches and then at 540 eV. HSE06, DD-PBE0 and HISS are single points at those structures, at 510 eV. DD-PBE0 has 1/ε∞ = 0.294 of exact exchange, by the film's calculated ε∞, and HISS is a double range-separated hybrid. An even number of electrons was relaxed without spin, and then tested for a lower magnetic state in r²SCAN, but not in the hybrids. \"HSE06, relaxed\" is no single point, but has each structure converged again in HSE06. At each charge DFT relaxed starting structures about the site. Where a first round of those gave a form of the wanted sort, with an even number of electrons, a learned potential proposed more. The lowest form of that sort was taken, which needn't be the lowest in the cell. Where hops were searched, it then settled, step by step, into any lower minimum that it reaches with its charge kept, either over less than 0.2 eV or, if that minimum is no hop away, by a way no higher than its lowest hop. The film wasn't annealed about it. Only whole, neutral N₂ was searched. The first starts lay within about 3.5 Å of the chosen O, and were followed wherever they relaxed to. No dispersion correction was added, which would lower a molecule's energy in the film. Its turning and rattling are treated as harmonic vibrations, which is crude in a wide void. A hop moves the defect by over 1.5 Å, or changes which anions are bonded to each other. It keeps its charge all the way, and in r²SCAN has a barrier back of at least 0.15 eV. Ways on which the charge leaves for a band weren't aimed at, and don't count. A hop may only cross the void that it's in, and leaving that can take several times as much, so the lowest doesn't show how mobile it is. It starts beside its cell's widest void, so the barriers to leaving that are probably higher than those between narrower places. A hop's barrier is r²SCAN's highest saddle over the start, with no zero-point energy or correction for images. Where it has several, those within 0.1 eV of that one were tested too, and some lower ones, as where its prefactor is large. Its rate adds the waiting time over any of them that lengthens the wait by a quarter or more in some method. An untested one may still be the slowest. A rate is along that one way, and counts no time in any minimum but the start. A hop's end may fall further. A single hop may be undone, so these aren't the activation energies of diffusion. Climbing-image nudged elastic bands (NEBs) ran towards the likeliest neighbouring minima. A saddle was sought at each hump, and any that converged was relaxed down both sides, until saddles, or NEBs with no hump, joined the two ends, or a few rounds had run. The lowest hops found are given, with each sort of end in turn. Rates are from harmonic transition-state theory with quantum modes and no thermal expansion, times Skodje and Truhlar's tunnelling factor for a parabolic barrier. A prefactor is one saddle's rate divided by exp(−barrier/kT), so it includes the zero-point energy, which the barrier leaves out. Every method's rate has r²SCAN's prefactor, in which any other mode within 15 cm⁻¹ of zero counts as 15. The modes are the whole cell's, at the lower cutoff. Structures and charges are r²SCAN's. A way that was still unjoined after a few rounds of NEBs was dropped, unless those put it under every joined hop, in which case more were run. In, Ga and Zn count as bonded to O, F or N within 2.65, 2.35 and 2.5 Å, and to Cl within 0.35 more. Two anions are bonded within 2.1 Å, or 2.3 with Cl. A metal's count of O leaves out an added O₂. Its bond to O is broken or made if it passes that length by 0.15 Å on both sides.", "film's_making": "The film is modelled by 8 cubic, periodic and stoichiometric cells of 168 atoms, with no surface and no hydrogen of their own. A learned potential cooled each from a melt, at 10 K/ps from 1,900 to 700 K, at no pressure. r²SCAN relaxed the cells to zero pressure, though a cube keeps a shear stress of about 1 GPa, and aged them: it put a vacancy (neutral, and +2) or a proton at each O, or a hydride beside each metal atom, relaxed, undid that and relaxed again, and kept any form that was over 0.04 eV lower with no O–O or metal–metal bond. A wider search can still find lower ones. A sputtered or ALD film isn't made so, and its structure may differ.", "known_errors": "At 14 sites of seven such defects in two compositions, r²SCAN's search was repeated with about twice the starts and paths. Two, of F and Cl in an O's place, found lower starts and hadn't ended. Of the others' 14 lowest barriers, eight stayed within 0.05 eV, and six fell, by 3 to 23%, so a lower hop is often missed. Converged again in cells four times as large, in r²SCAN at the lower cutoff, 13 barriers moved by 0.06 eV (root mean square; 4% of their mean), and one of them by about 20%. Another, which moves 26 atoms, didn't converge there. At the same structures, 94 r²SCAN barriers, none of them O₂'s, differed in VASP by 0.05 eV (root mean square; 4% of their mean), and the oxide ion's by 9%. Against the RPA at the same structures, 131 barriers of F, Cl, N₂ and the oxide ion differed by 8% in r²SCAN, 4% in HSE06, 5% in DD-PBE0 and 14% in HISS (root mean squares, over their mean of 1.3 eV). These defects' prefactors weren't tested, and nor was the harmonic approximation.", "lab_check": "We know of no measured barrier or rate that is surely this defect's, so these values are unchecked.", "cell": {"atoms": "In12 Ga36 Zn24 O96", "side_Å": 12.77, "film's_density_g/cm³": 5.48}, "site": "cell 6, site 90, an O that was chosen beside its cell's widest void", "charges": [{"charge": "0", "start": {"it_is": "an N₂ molecule", "bonds": ["N–N at 1.098 Å"], "its_anions": [{"atom": "N", "its_metals_(and_how_many_O_each_has)": "Zn at 2.29 Å (4 O)", "Bader_charge_e": -0.09}, {"atom": "N", "its_metals_(and_how_many_O_each_has)": "none", "Bader_charge_e": -0.05}]}, "search": "12 relaxations at neighbouring places, 9 NEBs and 5 saddles, some of which may be the same", "hops": [{"hop": "N₂ moves to another place", "its_move_Å": 3.81, "saddles_on_the_way": 1, "film's_change": {"furthest_move": "N by 3.96 Å", "move_over_0.5_Å": "2 N and 2 O", "bonds_broken": "1 Ga–O"}, "saddle": {"its_unstable_mode_moves_most": "N", "bonds": ["N–N at 1.103 Å"], "its_anions": [{"atom": "N", "its_metals_(and_how_many_O_each_has)": "none", "Bader_charge_e": -0.05}, {"atom": "N", "its_metals_(and_how_many_O_each_has)": "Zn at 2.28 Å (4 O), Zn at 2.50 Å (5 O)", "Bader_charge_e": -0.1}], "atoms_within_3.5_Å_of_the_moving_N_xyz": "N 0.00 0.00 0.00; N -1.09 -0.13 0.08; O -0.19 -2.40 -0.49; O -0.65 2.34 0.62; Zn -0.96 1.80 -1.50; Ga -0.36 1.37 2.16; Ga -0.03 -1.50 -2.14; O 1.39 0.85 2.06; O -0.42 0.27 -2.63; Ga 1.17 -2.42 0.76; O -1.47 -0.14 2.51; O 2.20 0.86 -1.74; Zn -2.01 -2.20 0.37; O 2.80 -1.76 0.21; Ga 3.30 -0.23 -0.75; O 1.07 -2.05 2.59", "imaginary_wavenumber_cm⁻¹": 93}, "end": {"it_is": "an N₂ molecule", "bonds": ["N–N at 1.102 Å"], "its_anions": [{"atom": "N", "its_metals_(and_how_many_O_each_has)": "Ga at 2.34 Å (4 O)", "Bader_charge_e": -0.09}, {"atom": "N", "its_metals_(and_how_many_O_each_has)": "Zn at 2.28 Å (5 O)", "Bader_charge_e": -0.12}]}, "end_over_the_start_eV": {"r²SCAN": 1.21, "HSE06": 1.2, "DD-PBE0": 1.2, "HISS": 1.19, "HSE06, relaxed": 1.19}, "barrier_eV": {"r²SCAN": 1.87, "HSE06": 1.88, "DD-PBE0": 1.88, "HISS": 1.92, "HSE06, relaxed": 1.87}, "barrier's_range_across_methods": {"eV": 0.05, "percent_of_their_mean": 3}, "zero-point_change_eV": -0.01, "rates": {"100 °C": {"prefactor_THz": 13.0, "log10_of_the_rate_per_second": {"r²SCAN": -12.1, "HSE06": -12.2, "DD-PBE0": -12.3, "HISS": -12.8, "HSE06, relaxed": -12.2}, "range_in_decades": 0.6}, "250 °C": {"prefactor_THz": 13.0, "log10_of_the_rate_per_second": {"r²SCAN": -4.9, "HSE06": -5.0, "DD-PBE0": -5.0, "HISS": -5.3, "HSE06, relaxed": -4.9}, "range_in_decades": 0.5}, "400 °C": {"prefactor_THz": 13.0, "log10_of_the_rate_per_second": {"r²SCAN": -0.9, "HSE06": -0.9, "DD-PBE0": -0.9, "HISS": -1.2, "HSE06, relaxed": -0.9}, "range_in_decades": 0.4}}}], "barriers_of_the_other_hops_that_were_found,_in_r²SCAN_at_the_lower_cutoff_eV": [2.83, 2.88]}], "note_on_the_runs": "A run of rough relaxations has up to four, with the time of all and the steps of the longest.", "run_times": ["rough r²SCAN relaxations of a search, in our DFT code, 3 runs (170 atoms): 525 to 877 s each on 4 vCPUs (AMD EPYC).", "rough r²SCAN bands, with their saddles and descents, in our DFT code, 9 runs (170 atoms): 808 to 2,942 s each on 4 vCPUs (AMD EPYC, Intel Xeon).", "r²SCAN saddle search and single point, in our DFT code (170 atoms): 691 s on 8 vCPUs (Intel Xeon).", "single points in HSE06, DD-PBE0, HISS, with the search for lower states, in our DFT code, 2 runs (170 atoms): 38 to 45 s each on one H100.", "HSE06 saddle search and single point, in our DFT code (170 atoms): 33 s on one H100.", "r²SCAN relaxation and single point, in our DFT code (170 atoms): 561 s on 8 vCPUs (Intel Xeon).", "HSE06 relaxation and single point, in our DFT code (170 atoms): 24 s on one H100.", "the whole cell's rough r²SCAN force constants, by finite differences, in our DFT code, 2 runs (170 atoms): 216 to 232 s each on one H100."]}